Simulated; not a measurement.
{"series": "On Cu(111) with an adatom, one Cu atom takes 1 Cl and then 1 of a neutral base", "what_changes": "the ligand", "about": "These values are gathered from the members' own records, and the series may have further members that aren't given here. A pair of members is compared in the methods that have both. The methods disagree on it if two put it in opposite orders, each by more than any stated margin, and it's otherwise too close to tell if one is within that margin. Signs are counted likewise. A percentage is null where the mean size is within the margin. Agreement between methods doesn't show that they're right.", "quantities": [{"quantity": "the energy to take up the last ligand, in eV", "methods_and_checks": ["A model of a step in thermal atomic layer etching. Materials and reagents are varied systematically, so this pair needn't be a known or workable etch. Each value is the energy of its equation's right side less the left, so a large positive one is a very unfavourable step. What isn't in square brackets is a gas. Each gas is the one written molecule, though some would condense or form dimers, as those of Al and Ga do strongly. Plane-wave PAW DFT, with no zero-point terms. Learned potentials proposed the structures, r²SCAN+rVV10 converged them, and any other method is a single point on those. RPBE has no dispersion term, so can put a state that dispersion binds, as it does a large adsorbed molecule, far too high. This sort of step hasn't been checked against measurements on surfaces."], "members": [{"member": "CNCH₃", "note": "[Cu with 1 Cl] + CNCH₃ → [Cu with 1 Cl and 1 CNCH₃].", "r²SCAN+rVV10": -1.7, "rev-vdW-DF2": -1.56, "RPBE": -1.03}, {"member": "NH₃", "note": "[Cu with 1 Cl] + NH₃ → [Cu with 1 Cl and 1 NH₃].", "r²SCAN+rVV10": -1.21, "rev-vdW-DF2": -1.08, "RPBE": -0.73}, {"member": "PEt₃", "note": "[Cu with 1 Cl] + PEt₃ → [Cu with 1 Cl and 1 PEt₃]. PEt₃ is triethylphosphine.", "r²SCAN+rVV10": -2.2, "rev-vdW-DF2": -1.91, "RPBE": -0.79}, {"member": "PF₃", "note": "[Cu with 1 Cl] + PF₃ → [Cu with 1 Cl and 1 PF₃].", "r²SCAN+rVV10": -1.16, "rev-vdW-DF2": -0.87, "RPBE": -0.43}, {"member": "PMe₃", "note": "[Cu with 1 Cl] + PMe₃ → [Cu with 1 Cl and 1 PMe₃]. PMe₃ is trimethylphosphine.", "r²SCAN+rVV10": -1.91, "rev-vdW-DF2": -1.69, "RPBE": -0.96}, {"member": "py", "note": "[Cu with 1 Cl] + pyridine → [Cu with 1 Cl and 1 py]. py is pyridine.", "r²SCAN+rVV10": -1.53, "rev-vdW-DF2": -1.35, "RPBE": -0.42}], "agreement": {"margin": 0.03, "all methods but RPBE": {"on_each_member's_sign": {"agree": 6, "disagree": 0}, "on_each_pair's_order": {"agree": 15, "disagree": 0}}, "all methods": {"on_each_member's_sign": {"agree": 6, "disagree": 0}, "on_each_pair's_order": {"agree": 10, "disagree": 4, "too_close_to_tell": 1}}, "rev-vdW-DF2 against r²SCAN+rVV10": {"on_each_member's_sign": {"agree": 6, "disagree": 0}, "on_each_pair's_order": {"agree": 15, "disagree": 0}, "mean_difference": 0.208, "mean_absolute_difference_as_percent_of_the_mean_size": 12.9, "mean_absolute_difference_in_changes_between_members_as_percent_of_their_mean_size": 17.3}, "RPBE against r²SCAN+rVV10": {"on_each_member's_sign": {"agree": 6, "disagree": 0}, "on_each_pair's_order": {"agree": 10, "disagree": 4, "too_close_to_tell": 1}, "mean_difference": 0.892, "mean_absolute_difference_as_percent_of_the_mean_size": 55.1, "mean_absolute_difference_in_changes_between_members_as_percent_of_their_mean_size": 82.9}}}, {"quantity": "the energy for the atom to leave with its ligands, in eV", "methods_and_checks": ["A model of a step in thermal atomic layer etching. Materials and reagents are varied systematically, so this pair needn't be a known or workable etch. Each value is the energy of its equation's right side less the left, so a large positive one is a very unfavourable step. What isn't in square brackets is a gas. Each gas is the one written molecule, though some would condense or form dimers, as those of Al and Ga do strongly. Plane-wave PAW DFT, with no zero-point terms. Learned potentials proposed the structures, r²SCAN+rVV10 converged them, and any other method is a single point on those. RPBE has no dispersion term, so can put a state that dispersion binds, as it does a large adsorbed molecule, far too high. This sort of step hasn't been checked against measurements on surfaces."], "members": [{"member": "CNCH₃", "note": "[Cu with 1 Cl and 1 CNCH₃] → [flat surface] + CuCl(CNCH₃).", "r²SCAN+rVV10": 1.84, "rev-vdW-DF2": 1.39, "RPBE": 0.28}, {"member": "NH₃", "note": "[Cu with 1 Cl and 1 NH₃] → [flat surface] + CuCl(NH₃).", "r²SCAN+rVV10": 2.0, "rev-vdW-DF2": 1.53, "RPBE": 0.64}, {"member": "PEt₃", "note": "[Cu with 1 Cl and 1 PEt₃] → [flat surface] + CuCl(PEt₃).", "r²SCAN+rVV10": 2.31, "rev-vdW-DF2": 1.8, "RPBE": 0.17}, {"member": "PF₃", "note": "[Cu with 1 Cl and 1 PF₃] → [flat surface] + CuCl(PF₃).", "r²SCAN+rVV10": 1.97, "rev-vdW-DF2": 1.52, "RPBE": 0.5}, {"member": "PMe₃", "note": "[Cu with 1 Cl and 1 PMe₃] → [flat surface] + CuCl(PMe₃).", "r²SCAN+rVV10": 2.12, "rev-vdW-DF2": 1.66, "RPBE": 0.38}, {"member": "py", "note": "[Cu with 1 Cl and 1 py] → [flat surface] + CuCl(py).", "r²SCAN+rVV10": 2.13, "rev-vdW-DF2": 1.62, "RPBE": 0.21}], "agreement": {"margin": 0.03, "all methods but RPBE": {"on_each_member's_sign": {"agree": 6, "disagree": 0}, "on_each_pair's_order": {"agree": 13, "disagree": 0, "too_close_to_tell": 2}}, "all methods": {"on_each_member's_sign": {"agree": 6, "disagree": 0}, "on_each_pair's_order": {"agree": 3, "disagree": 10, "too_close_to_tell": 2}}, "rev-vdW-DF2 against r²SCAN+rVV10": {"on_each_member's_sign": {"agree": 6, "disagree": 0}, "on_each_pair's_order": {"agree": 13, "disagree": 0, "too_close_to_tell": 2}, "mean_difference": -0.475, "mean_absolute_difference_as_percent_of_the_mean_size": 23.0, "mean_absolute_difference_in_changes_between_members_as_percent_of_their_mean_size": 16.6}, "RPBE against r²SCAN+rVV10": {"on_each_member's_sign": {"agree": 6, "disagree": 0}, "on_each_pair's_order": {"agree": 3, "disagree": 10, "too_close_to_tell": 2}, "mean_difference": -1.7, "mean_absolute_difference_as_percent_of_the_mean_size": 82.4, "mean_absolute_difference_in_changes_between_members_as_percent_of_their_mean_size": 184.1}}}, {"quantity": "the energy of the whole removal from this site, in eV", "methods_and_checks": ["A model of a step in thermal atomic layer etching. Materials and reagents are varied systematically, so this pair needn't be a known or workable etch. Each value is the energy of its equation's right side less the left, so a large positive one is a very unfavourable step. What isn't in square brackets is a gas. Each gas is the one written molecule, though some would condense or form dimers, as those of Al and Ga do strongly. Plane-wave PAW DFT, with no zero-point terms. Learned potentials proposed the structures, r²SCAN+rVV10 converged them, and any other method is a single point on those. RPBE has no dispersion term, so can put a state that dispersion binds, as it does a large adsorbed molecule, far too high. This sort of step hasn't been checked against measurements on surfaces."], "members": [{"member": "CNCH₃", "note": "[surface] + HCl + CNCH₃ → [flat surface] + CuCl(CNCH₃) + 0.5 H₂.", "r²SCAN+rVV10": -1.25, "rev-vdW-DF2": -1.28, "RPBE": -1.44}, {"member": "NH₃", "note": "[surface] + HCl + NH₃ → [flat surface] + CuCl(NH₃) + 0.5 H₂.", "r²SCAN+rVV10": -0.59, "rev-vdW-DF2": -0.66, "RPBE": -0.78}, {"member": "PEt₃", "note": "[surface] + HCl + PEt₃ → [flat surface] + CuCl(PEt₃) + 0.5 H₂.", "r²SCAN+rVV10": -1.27, "rev-vdW-DF2": -1.22, "RPBE": -1.31}, {"member": "PF₃", "note": "[surface] + HCl + PF₃ → [flat surface] + CuCl(PF₃) + 0.5 H₂.", "r²SCAN+rVV10": -0.57, "rev-vdW-DF2": -0.46, "RPBE": -0.63}, {"member": "PMe₃", "note": "[surface] + HCl + PMe₃ → [flat surface] + CuCl(PMe₃) + 0.5 H₂.", "r²SCAN+rVV10": -1.18, "rev-vdW-DF2": -1.14, "RPBE": -1.27}, {"member": "py", "note": "[surface] + HCl + pyridine → [flat surface] + CuCl(py) + 0.5 H₂.", "r²SCAN+rVV10": -0.79, "rev-vdW-DF2": -0.84, "RPBE": -0.9}], "agreement": {"margin": 0.03, "all methods but RPBE": {"on_each_member's_sign": {"agree": 6, "disagree": 0}, "on_each_pair's_order": {"agree": 13, "disagree": 0, "too_close_to_tell": 2}}, "all methods": {"on_each_member's_sign": {"agree": 6, "disagree": 0}, "on_each_pair's_order": {"agree": 13, "disagree": 0, "too_close_to_tell": 2}}, "rev-vdW-DF2 against r²SCAN+rVV10": {"on_each_member's_sign": {"agree": 6, "disagree": 0}, "on_each_pair's_order": {"agree": 13, "disagree": 0, "too_close_to_tell": 2}, "mean_difference": 0.00833, "mean_absolute_difference_as_percent_of_the_mean_size": 6.2, "mean_absolute_difference_in_changes_between_members_as_percent_of_their_mean_size": 21.6}, "RPBE against r²SCAN+rVV10": {"on_each_member's_sign": {"agree": 6, "disagree": 0}, "on_each_pair's_order": {"agree": 13, "disagree": 0, "too_close_to_tell": 2}, "mean_difference": -0.113, "mean_absolute_difference_as_percent_of_the_mean_size": 12.0, "mean_absolute_difference_in_changes_between_members_as_percent_of_their_mean_size": 19.8}}}, {"quantity": "the energy of the whole removal from the bulk crystal, in eV", "methods_and_checks": ["A model of a step in thermal atomic layer etching. Materials and reagents are varied systematically, so this pair needn't be a known or workable etch. Each value is the energy of its equation's right side less the left, so a large positive one is a very unfavourable step. What isn't in square brackets is a gas. Each gas is the one written molecule, though some would condense or form dimers, as those of Al and Ga do strongly. Plane-wave PAW DFT, with no zero-point terms. Learned potentials proposed the structures, r²SCAN+rVV10 converged them, and any other method is a single point on those. RPBE has no dispersion term, so can put a state that dispersion binds, as it does a large adsorbed molecule, far too high. This sort of step hasn't been checked against measurements on surfaces."], "members": [{"member": "CNCH₃", "note": "[Cu's share of the crystal] + HCl + CNCH₃ → CuCl(CNCH₃) + 0.5 H₂.", "r²SCAN+rVV10": -0.28, "rev-vdW-DF2": -0.45, "RPBE": -0.72}, {"member": "NH₃", "note": "[Cu's share of the crystal] + HCl + NH₃ → CuCl(NH₃) + 0.5 H₂.", "r²SCAN+rVV10": 0.38, "rev-vdW-DF2": 0.16, "RPBE": -0.06}, {"member": "PEt₃", "note": "[Cu's share of the crystal] + HCl + PEt₃ → CuCl(PEt₃) + 0.5 H₂.", "r²SCAN+rVV10": -0.3, "rev-vdW-DF2": -0.39, "RPBE": -0.59}, {"member": "PF₃", "note": "[Cu's share of the crystal] + HCl + PF₃ → CuCl(PF₃) + 0.5 H₂.", "r²SCAN+rVV10": 0.39, "rev-vdW-DF2": 0.37, "RPBE": 0.09}, {"member": "PMe₃", "note": "[Cu's share of the crystal] + HCl + PMe₃ → CuCl(PMe₃) + 0.5 H₂.", "r²SCAN+rVV10": -0.21, "rev-vdW-DF2": -0.32, "RPBE": -0.55}, {"member": "py", "note": "[Cu's share of the crystal] + HCl + pyridine → CuCl(py) + 0.5 H₂.", "r²SCAN+rVV10": 0.18, "rev-vdW-DF2": -0.02, "RPBE": -0.18}], "agreement": {"margin": 0.03, "all methods but RPBE": {"on_each_member's_sign": {"agree": 5, "disagree": 0, "too_close_to_tell": 1}, "on_each_pair's_order": {"agree": 13, "disagree": 0, "too_close_to_tell": 2}}, "all methods": {"on_each_member's_sign": {"agree": 4, "disagree": 2}, "on_each_pair's_order": {"agree": 13, "disagree": 0, "too_close_to_tell": 2}}, "rev-vdW-DF2 against r²SCAN+rVV10": {"on_each_member's_sign": {"agree": 5, "disagree": 0, "too_close_to_tell": 1}, "on_each_pair's_order": {"agree": 13, "disagree": 0, "too_close_to_tell": 2}, "mean_difference": -0.135, "mean_absolute_difference_as_percent_of_the_mean_size": 46.6, "mean_absolute_difference_in_changes_between_members_as_percent_of_their_mean_size": 23.9}, "RPBE against r²SCAN+rVV10": {"on_each_member's_sign": {"agree": 4, "disagree": 2}, "on_each_pair's_order": {"agree": 13, "disagree": 0, "too_close_to_tell": 2}, "mean_difference": -0.362, "mean_absolute_difference_as_percent_of_the_mean_size": 124.7, "mean_absolute_difference_in_changes_between_members_as_percent_of_their_mean_size": 20.4}}}]}